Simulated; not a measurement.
{"reaction": "InCp + HCOOH → In(HCOO) + CpH", "what": "Protolysis in the gas: the HCOO of HCOOH takes the place of Cp on In, and that leaves with its H.", "abbreviations": {"CpH": "cyclopentadiene, C5H6", "Cp": "cyclopentadienyl, C5H5", "HCOO": "formate"}, "about": "One reaction of two uncharged molecules in the gas. The first is a precursor for atomic layer or chemical vapour deposition, a fragment of one or the product of its earlier exchanges, and the other a co-reactant, etchant, by-product or radical that it may meet. Such reactions run where doses overlap, and are only analogues of those on a surface. The reaction was listed by rule, so the same pair may react faster in another way, and its molecules may never have been made. Each is taken as a monomer, though some, such as BH3 and many of Al's, dimerise. Formulas show which atoms are joined, and no multiple bonds.", "method": {"program": "PySCF 2.15.1, in Gaussian basis sets with density fitting. Elements beyond Kr have scalar-relativistic core potentials, and lighter ones no relativity.", "search": "The learned potential OrbMol-v2 searched each molecule's shapes, conformers and spins. It sought the path from random guesses with the bonds half made, and by drawing the free molecules together, and followed each saddle down on both sides. Isomers of one complex are taken to interconvert freely.", "structures": "The lowest few forms of each molecule and the lowest path's saddles were relaxed in ωB97X-D3(BJ), in def2-TZVP with def2-SVP on C and H. So were that path's intermediates, and the reactants' complex and the deepest one where the potential binds them by over 34 kJ/mol, in one whole spin. That functional also gave the harmonic vibrations (by finite differences), the dipoles, the Mayer bond orders and the Hirshfeld charges, whose free atoms are spherical, spin-restricted Hartree–Fock ones.", "energies": "Single points on those structures in def2-TZVPD, with no counterpoise correction. ωB97M-V is the main method, and each molecule has the spin that is lowest in it. Open shells are unrestricted, and so is a singlet saddle, pair's complex or molecule with a partly filled d shell, where ωB97X-D3(BJ) finds that lower. Those states were tested for stability only in that functional, from which the others start. The d⁰ molecules of Cr, Ru and Os were tested too, unless a doubt says otherwise, but are taken as open shells only where all four functionals prefer that by 8 kJ/mol or more, since exact exchange favours it. Other singlet molecules are restricted and untested. r²SCAN has no exact exchange, and usually puts barriers too low. Spin–orbit coupling is left out, but for the levels of free O, OH and halogen atoms, which are from separate first-order PBE0 runs in our DFT code.", "CCSD(T)": "On restricted Hartree–Fock orbitals with a frozen core, in def2-TZVPP, plus MP2's change on going to def2-QZVPP. It isn't extrapolated to a complete basis. Transition metals' outer s and p shells, and the d shells of Ga to Br and In to I, are correlated in these valence bases with no counterpoise correction, which overbinds their saddles and complexes (by up to 26 kJ/mol, or 39%, in a few tests in MP2).", "thermal_terms": "Ideal gases at 1 bar, of rigid rotors with unscaled harmonic vibrations, each in one conformer. The entropy of modes under about 100 cm⁻¹ is damped by Grimme's formula. All the methods share these terms.", "rates": "Transition-state theory from the free reactants over each saddle, with Eckart's tunnelling. That is in series with their meeting, as hard spheres 5 Å across, and with the products' parting, by detailed balance with such a meeting (or for a single product, with its falling apart at kT/h). They're forward rates, in the limit of high pressure, with any complex in a steady state. An error of 10 kJ/mol changes one eightfold at 300 °C. The shared entropies' error can be tenfold too, and isn't in the spread."}, "known_errors": ["Against measurements on small molecules, ωB97M-V missed three of our five marks. Its reaction enthalpies are off by 7 kJ/mol on average (8%) in 27 cases with no transition metal, which passed, and by 20 (24%) in 14 with one, which missed. Its 16 rates of abstraction are off threefold on average, which passed. Its 12 other rates are off twentyfold, and their changes between like cases by 106%, which missed. The worst are its only two of transition metals: Ti(NMe2)4 with NH3 is ten million times too slow, for no known reason, and Fe(CO)4 with H2, which changes spin, 20,000 times too fast. Its 20 activation energies are off by 7 kJ/mol (42%), which missed. In that order CCSD(T), which lacks that Ti case, is off by 6%, 16%, elevenfold, eightfold and 21%. Four more cases have no calculated rate. Nearly all the rates are of silanes and germanes, and none is of Mo, W, Ru, Rh or Ir, nor of an exchange between centres, a silylation, an addition to an oxo or a transfer of O.", "In 47 random cases with a rate, most of them small, a separate search from other random starts gave one over ten times higher in 1 (2%), by 300,000 times, and over ten times lower in 2.", "DFT refines only the potential's lowest saddle for a stage, unless that fails. "], "molecules": {"InCp": {"spin": "singlet", "reacting_bonds": ["In–C 2.59 Å, order 0.27; summed over that group's 5 donor atoms, 1.35"], "charges_e": ["In +0.23"], "dipole_D": 0.81, "symmetry_number": 5}, "HCOOH": {"spin": "singlet", "reacting_bonds": ["H–O 0.97 Å, order 0.95"], "dipole_D": 1.52, "symmetry_number": 1}, "In(HCOO)": {"spin": "singlet", "reacting_bonds": ["In–O 2.34 Å, order 0.36; summed over that group's 2 donor atoms, 0.72"], "charges_e": ["In +0.42"], "dipole_D": 1.42, "symmetry_number": 2}, "CpH": {"spin": "singlet", "reacting_bonds": ["H–C 1.11 Å, order 0.92"], "dipole_D": 0.49, "symmetry_number": 2}}, "reaction_enthalpy_at_298_K_kJ_mol": {"ωB97M-V": -2.3, "PW6B95-D3(BJ)": 5.4, "PBE0-D3(BJ)": 4.6, "r²SCAN-D4": 0.1, "CCSD(T)": 5.0, "range": "7.7 kJ/mol, of values near zero", "signs": "differ"}, "of_which_zero_point_kJ_mol": -3.1, "reaction_entropy_at_298_K_J_mol_K": 13.3, "ωB97M-V_reaction_free_energy_at_1_bar_kJ_mol": {"100 °C": -7.3, "200 °C": -8.5, "300 °C": -9.8, "400 °C": -11.0}, "paths": [{"whole_spin": "singlet", "tries": 128, "path": "The lowest found. A lower one may exist.", "stages": [{"saddle_between": "the reactants' complex and the products' complex, by descents in DFT", "imaginary_mode_cm-1": "1446i", "enthalpy_over_the_free_reactants_at_298_K_kJ_mol": {"ωB97M-V": 51.2, "PW6B95-D3(BJ)": 49.1, "PBE0-D3(BJ)": 36.4, "r²SCAN-D4": 28.0, "CCSD(T)": 55.7, "range": "27.7 kJ/mol, 63% of their mean size", "signs": "agree"}, "of_which_zero_point_kJ_mol": -11.5, "entropy_at_298_K_J_mol_K": -147.4, "parting": ["In–C 2.86 Å, order 0.15; summed over that group's 5 donor atoms, 0.64", "H–O 1.26 Å, order 0.43"], "forming": ["In–O 2.41 Å, order 0.27; summed over that group's 2 donor atoms, 0.30", "H–C 1.40 Å, order 0.45"], "charge_on_the_first_reactants_atoms_e": 0.19, "structure_Å": "In 0.00 0.00 0.00; C 2.71 -0.57 1.17; H 3.60 -0.31 0.59; C 2.09 0.23 2.11; H 2.37 1.25 2.38; C 0.97 -0.51 2.66; H 0.28 -0.14 3.43; C 0.92 -1.76 2.06; H 0.21 -2.56 2.29; C 1.99 -1.84 1.07; H 2.56 -2.77 0.96; O -0.92 -2.05 -0.87; C -0.09 -2.79 -1.45; H -0.46 -3.52 -2.20; O 1.17 -2.79 -1.26; H 1.50 -2.19 -0.20"}], "lowest_complexes_found": [{"what": "the products' complex", "enthalpy_over_the_free_reactants_at_298_K_kJ_mol": {"ωB97M-V": -30.7, "PW6B95-D3(BJ)": -24.0, "PBE0-D3(BJ)": -23.6, "r²SCAN-D4": -29.1, "range": "7.1 kJ/mol, 26% of their mean size", "signs": "agree"}, "entropy_at_298_K_J_mol_K": -124.8, "parting": ["In–C 3.06 Å, order 0.08; summed over that group's 5 donor atoms, 0.23", "H–O 5.10 Å, order 0.00"], "forming": ["In–O 2.38 Å, order 0.35; summed over that group's 2 donor atoms, 0.67", "H–C 1.11 Å, order 0.92"], "charge_on_the_first_reactants_atoms_e": 0.39}]}], "rates": {"°C": [100, 200, 300, 400], "log10_rate_constant_cm3_per_molecule_and_s": {"ωB97M-V": [-20.7, -19.4, -18.4, -17.7], "PW6B95-D3(BJ)": [-20.4, -19.1, -18.2, -17.5], "PBE0-D3(BJ)": [-18.7, -17.7, -17.1, -16.5], "r²SCAN-D4": [-17.5, -16.8, -16.3, -15.9], "CCSD(T)": [-21.3, -19.9, -18.8, -18.0], "range": [3.8, 3.1, 2.5, 2.1]}, "ωB97M-V_log10_chance_per_collision": [-11.3, -10.0, -9.1, -8.4], "ωB97M-V_limited_at_300_°C_by": "a saddle", "ωB97M-V_tunnelling_factor_at_the_highest_saddle": [4.6, 2.5, 1.8, 1.6]}, "run_times": ["search over shapes, conformers and spins, with the learned potential OrbMol-v2, 4 runs (5 to 11 atoms): 15 to 26 s each on 4 vCPUs (AMD EPYC).", "ωB97X-D3(BJ) relaxations and vibrations, and single points in four functionals, in PySCF, 4 runs (5 to 11 atoms): 63 to 326 s each on 4 vCPUs (AMD EPYC).", "search for a reaction's path, with the learned potential OrbMol-v2, 2 runs (16 atoms): 398 to 414 s each on 16 vCPUs (AMD EPYC).", "ωB97X-D3(BJ) saddle search and vibrations, and single points in four functionals, in PySCF (16 atoms): 2,383 s on 8 vCPUs (AMD EPYC).", "ωB97X-D3(BJ) relaxation of a complex, its vibrations, and single points in four functionals, in PySCF (16 atoms): 1,401 s on 8 vCPUs (AMD EPYC).", "CCSD(T) in a triple-zeta basis, and MP2 in that and a quadruple-zeta one, in PySCF (16 atoms): 2,824 s on 32 vCPUs (Intel Xeon).", "CCSD(T) in a triple-zeta basis, and MP2 in that and a quadruple-zeta one, in PySCF (11 atoms): 624 s on 16 vCPUs (Intel Xeon).", "CCSD(T) in a triple-zeta basis, and MP2 in that and a quadruple-zeta one, in PySCF (5 atoms): 26 s on 4 vCPUs (AMD EPYC).", "CCSD(T) in a triple-zeta basis, and MP2 in that and a quadruple-zeta one, in PySCF, 2 runs (5 to 11 atoms): 68 to 295 s each on 8 vCPUs (AMD EPYC)."]}